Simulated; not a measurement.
{"series": "Defects between the sites in zinc-blende GaAs, at the charge +2", "what_changes": "the guest", "about": "These values are gathered from the members' own records, and the series may have further members that aren't given here. A pair of members is compared in the methods that have both. The methods disagree on it if two put it in opposite orders, each by more than any stated margin, and it's otherwise too close to tell if one is within that margin. Signs are counted likewise. A percentage is null where the mean size is within the margin. Agreement between methods doesn't show that they're right.", "quantities": [{"quantity": "the relaxation volume with the Fermi level tied to the conduction band's edge, in Å³", "methods_and_checks": ["Plane-wave PAW DFT, from supercells' stresses, with each method on its own lattice. Against measurements, and as a share of their mean size, HSE06 missed the volumes of 12 dopants in Si, Ge, GaAs and diamond by 20% on average, the pressure shifts of 16 levels in Si, Ge, GaAs and InP by 19%, and the traceless dipoles of 6 defects in Si and diamond by 26%, with every clear sign right. Most of those levels' shifts are largely the band's own. No other host was checked, and so no oxide or nitride."], "members": [{"member": "an interstitial Fe", "HSE06": 54.6, "DD-r²SCAN": 52.6, "r²SCAN": 51.1}, {"member": "an interstitial Mo", "HSE06": 50.0, "DD-r²SCAN": 49.9, "r²SCAN": 49.2}, {"member": "an interstitial Ru", "HSE06": 43.9, "DD-r²SCAN": 43.7, "r²SCAN": 43.2}, {"member": "an interstitial Ta", "HSE06": 54.1, "DD-r²SCAN": 53.7, "r²SCAN": 53.1}, {"member": "an interstitial Ti", "HSE06": 53.4, "DD-r²SCAN": 52.6, "r²SCAN": 51.8}, {"member": "an interstitial W", "HSE06": 49.7, "DD-r²SCAN": 49.4, "r²SCAN": 48.9}], "agreement": {"margin": 0.7, "all methods": {"on_each_member's_sign": {"agree": 6, "disagree": 0}, "on_each_pair's_order": {"agree": 11, "disagree": 0, "too_close_to_tell": 4}}, "DD-r²SCAN against HSE06": {"on_each_member's_sign": {"agree": 6, "disagree": 0}, "on_each_pair's_order": {"agree": 11, "disagree": 0, "too_close_to_tell": 4}, "mean_difference": -0.633, "mean_absolute_difference_as_percent_of_the_mean_size": 1.2, "mean_absolute_difference_in_changes_between_members_as_percent_of_their_mean_size": 16.3}, "r²SCAN against HSE06": {"on_each_member's_sign": {"agree": 6, "disagree": 0}, "on_each_pair's_order": {"agree": 11, "disagree": 0, "too_close_to_tell": 4}, "mean_difference": -1.4, "mean_absolute_difference_as_percent_of_the_mean_size": 2.7, "mean_absolute_difference_in_changes_between_members_as_percent_of_their_mean_size": 23.7}}}]}